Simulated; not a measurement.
{"material": "Fd-3m NdPt₂(111) on P4₂/mnm ZnSb₂O₆(101)", "family": "metals on semiconductors and insulators", "design": {"substrate": "ZnSb2O6", "film": "NdPt2", "fit": 1}, "method": "One abrupt interface between two stoichiometric slabs in vacuum, at 0 K, with the film strained to the substrate. Indices are on the axes of each space group's standard setting. Each crystal was relaxed beforehand in r²SCAN+rVV10 in VASP. The learned potential PET-MAD ranked its faces and endings, and with D3 chose the arrangement, and but for magnetic metals and some other magnets set the film's thinning and inner displacements and each slab's far face, which DFT holds as they are. r²SCAN+rVV10 in our DFT code (PAW, 480 eV, dipole correction) relaxed up to 6 Å on each side of the interface, and the same atoms of each slab alone, for up to three pairs of endings. The values are those of the pair with the highest work of separation less the cost of its two cuts, which is the potential's less what the bare slabs gain in DFT. Band edges are those of the unstrained bulk crystals in HSE06, plus any spin–orbit shift from r²SCAN in VASP, lined up by the atoms' potentials in each slab's middle, and followed to the interface along any field there.", "check_against_measurements": {"summary": "The barriers were compared with published measurements on 249 pairs, whatever face was measured and with a pair's two barriers related by its measured gap, and were 0.45 eV off for electrons and 0.53 for holes (root mean square), with the largest misses on wide gaps. Their differences between two substrates under one metal beat predicting none, though for electrons only narrowly without the gaps of over 5 eV, but those between two metals on one substrate didn't: they were 0.44 eV off against 0.38, though 70% of those measured at 0.2 eV or more had the right sign. The works were compared with those of 62 pairs, mostly from liquid drops on ceramics or glass and then raised by 28% (the median by which the solid metals' calculated surface energies exceed their liquids' measured surface tensions), and were 0.76 J/m² too high on average, most of all on nitrides, SiC and diamond, and their differences were worse than predicting none (1.04 against 0.54 J/m²). The dipole is unchecked. Where two metals' barriers were calculated to differ by 0.65 eV or more, the measured difference was typically a third of that, so a ranking of metals is the calculation's, and may not hold in real contacts. The 25 electron barriers that were calculated at 0.6 eV or less, with 1.5 eV or more for holes, were 0.5 eV too low on average. About a fifth of the library was added after this comparison: most of its magnets, ordered alloys and semimetals, every crystal of over 24 atoms, and those with Pr, Nd or a noble gas. Eleven electron barriers with those metals, seven of them Cr's, were then 0.77 eV off, or 0.43 without Cr on BN, which was 2.2 eV too low. Three more were stopped unfinished.", "properties": {"electron barrier": {"bar": "missed, with an error in a change of substrate of 0.63 eV, against a bar of 0.40 and 1.31 for predicting no change", "least_change_taken_as_resolved": "0.65 eV"}, "hole barrier": {"bar": "missed, with an error in a change of substrate of 0.80 eV, against a bar of 0.40 and 1.71 for predicting no change", "least_change_taken_as_resolved": "0.8 eV"}}, "failed": {"a barrier's change between two metals on one substrate": "an error of 0.44 eV, against a bar of 0.40 and 0.38 for predicting no change", "work of separation": "an error in a change of 1.04 J/m², against a bar of 0.45 and 0.54 for predicting no change"}}, "known_limit": "Against measurements of liquid metals on crystals with a gap, this method's works of separation did worse than predicting no change. They are those of ideal, clean faces, and can be many times the measured ones, above all on diamond, SiC and nitrides.", "warnings": ["The 4f electrons of Nd are held in the core, as for a trivalent atom, by pslibrary's PAW files with an added f projector that was set by agreement with VASP.", "Nothing tests how far the two crystals would react in time, or whether this interface could be grown. Other faces, endings or oxygen contents can give very different values."], "caution": "Some of these results are doubtful; see the notes after them.", "substrate": {"formula": "ZnSb2O6", "space_group": "P4_2/mnm", "lattice_lengths_A": [4.668, 4.668, 9.299], "face": "(101)", "cells_in_the_ending": 1, "outer_planes_before_relaxing": "ZnO₂, Sb₂O₄ at 1.5 Å, Sb₂O₄ at 2.9 Å (the cut goes through a plane of Zn₂O₄, and leaves it partly filled, with ZnO₂)", "on_the_relaxed_bare_face": "each element's outermost atom lies at a depth of 0.0 Å for O, 0.4 Å for Zn and 1.6 Å for Sb", "hse06_gap_eV": 2.81, "r2scan_rvv10_gap_without_spin_orbit_coupling_eV": 1.65, "spin_orbit_coupling_included": true, "bare_ionisation_energy_eV": 9.01, "bare_electron_affinity_eV": 6.2}, "film": {"formula": "NdPt2", "space_group": "Fd-3m", "lattice_lengths_A": [7.74, 7.74, 7.74], "face": "(111)", "cells_in_the_ending": 1, "outer_planes_before_relaxing": "Nd, Pt at 0.6 Å, Nd at 1.1 Å, Pt₃ at 2.8 Å", "on_the_relaxed_bare_face": "each element's outermost atom lies at a depth of 0.0 Å for Nd and 0.6 Å for Pt", "note": "The lattice lengths are the unstrained crystal's, and the bare levels the strained film's.", "bare_work_function_eV": 3.5}, "fit": "4 cells of NdPt₂(111) on 2 of ZnSb₂O₆(101), with [1-21] along [010], in 97.1 Å² and 252 atoms; the film is strained by −1.5% and −4.9% in the plane and +3.3% along its normal", "values": {"electron_barrier_eV": -0.35, "hole_barrier_eV": 3.16, "work_of_separation_J_per_m2": 4.08, "shortest_distance_across_A": 2.15, "interface_dipole_eV": -2.35}, "standard_errors": {"electron_barrier_eV": 0.35, "hole_barrier_eV": 0.35, "interface_dipole_eV": 0.35}, "definitions": {"electron_barrier_eV": "The substrate's conduction edge less the Fermi level.", "hole_barrier_eV": "The Fermi level less the substrate's valence edge.", "work_of_separation_J_per_m2": "The energy to part the interface into two relaxed slabs, with the film still strained.", "shortest_distance_across_A": "The shortest distance between an atom of the substrate and one of the film.", "interface_dipole_eV": "How far joining raises the film's levels against the substrate's, from where a common vacuum level puts them.", "standard_errors": "Rough allowances for tied endings, a field in a slab, charge in r²SCAN's bands or a semimetal's gap on the k-mesh. They aren't statistical, and leave out the method's own error."}, "search": ["the learned potential PET-MAD, with D3's dispersion, relaxed 48 placings of 3 pairs of endings, and has a work of separation of 4.43 J/m² for this one", "ZnSb₂O₆ ends, before relaxing and in one cell of its face, in ZnO₂, Sb₂O₄ at 1.5 Å, Sb₂O₄ at 2.9 Å (the cut goes through a plane of Zn₂O₄, and leaves it partly filled, with ZnO₂)", "NdPt₂ ends, before relaxing and in one cell of its face, in Nd, Pt at 0.6 Å, Nd at 1.1 Å, Pt₃ at 2.8 Å", "the potential has no spin, and was given La in place of Nd"], "other_endings": ["in the same DFT with NdPt₂ ending in Pt, Nd at 0.6 Å, Pt₃ at 2.2 Å, which ranks 0.48 J/m² behind: electron barrier −0.35 eV, hole barrier 3.16 eV, dipole −1.76 eV and work of separation 3.29 J/m², with a bare work function of 4.09 eV for NdPt₂ and Pt–O nearest across (its joined cell's furthest atom, of Zn, moved 3.14 Å; less sure, for charge in r²SCAN's own bands, a negative barrier, a rearranged joined cell and the start of a reaction or of mixing)", "in the same DFT with NdPt₂ ending in Nd, Pt₃ at 1.7 Å, which ranks 0.87 J/m² behind: electron barrier −0.20 eV, hole barrier 3.02 eV, dipole −3.53 eV and work of separation 2.93 J/m², with a bare work function of 2.47 eV for NdPt₂ and Pt–O nearest across (its joined cell's furthest atom, of Zn, moved 2.62 Å; less sure, for charge in r²SCAN's own bands, a negative barrier, a rearranged joined cell and the start of a reaction or of mixing)"], "bonding": "shortest distance across 2.15 Å (Pt–O, the film's atom first); contacts within 1.17 times their covalent radii and 0.7 Å of both atoms' shortest: Pt–O 1.0 per nm² at 2.15 Å, Nd–O 17.5 per nm² at 2.21–2.48 Å, Pt–Zn 1.0 per nm² at 2.39 Å, Nd–Zn 1.0 per nm² at 2.99 Å", "structure": {"cell_A": [[9.335, 0.0, 0.0], [0.0, 10.405, 0.0], [0.0, 0.0, 50.4]], "symbols": "O Zn O O O Sb Sb O O O O Sb Sb O O O O Zn Zn O O O O Sb Sb O O O O Sb Sb O O O O Zn Zn O O O O Sb Sb O O O O Sb Sb O O O O Zn Zn O O O O Sb Sb O O O O Sb Sb O O O O Zn Zn O O O O Sb Sb O O O O Sb Sb O O O Zn O O Zn O O O Sb Sb O O O O Sb Sb O O O O Zn Zn O O O O Sb Sb O O O O Sb Sb O O O O Zn Zn O O O O Sb Sb O O O O Sb Sb O O O O Zn Zn O O O O Sb Sb O O O O Sb Sb O O O O Zn Zn O O O O Sb Sb O O O O Sb Sb O O O Zn O Pt Pt Pt Nd Pt Nd Pt Pt Pt Nd Pt Nd Pt Pt Pt Nd Pt Nd Pt Pt Pt Nd Pt Nd Pt Pt Pt Nd Pt Nd Pt Pt Pt Nd Pt Nd Pt Pt Pt Nd Pt Nd Pt Pt Pt Nd Pt Nd Pt Pt Pt Nd Pt Nd Pt Pt Pt Nd Pt Nd Pt Pt Pt Nd Pt Nd Pt Pt Pt Nd Pt Nd", "substrate_atoms": 180, "positions_from_the_learned_potential_A": [[4.12, 0.26, 7.54], [0.16, 2.08, 7.94], [1.11, 3.72, 7.7], [3.28, 2.7, 9.11], [3.81, 7.93, 8.89], [9.25, 9.72, 9.11], [2.13, 4.41, 9.15], [1.39, 6.19, 9.15], [1.14, 0.91, 9.28], [3.37, 10.38, 10.47], [3.72, 5.13, 10.13], [9.33, 6.89, 10.36], [2.38, 1.68, 10.57], [1.4, 3.42, 10.67], [0.96, 8.68, 10.48], [3.75, 2.32, 11.82], [3.28, 7.45, 11.73], [9.32, 4.18, 11.9], [2.32, 9.29, 11.87], [0.92, 5.99, 11.92], [1.42, 0.76, 12.02], [3.21, 4.78, 13.16], [3.77, 9.97, 13.18], [0.0, 1.36, 13.26], [2.33, 6.56, 13.26], [1.4, 8.3, 13.43], [0.93, 3.1, 13.43], [3.26, 2.04, 14.49], [3.74, 7.24, 14.49], [0.0, 8.98, 14.66], [2.33, 3.78, 14.66], [1.45, 5.57, 14.75], [0.88, 0.36, 14.75], [3.74, 4.36, 15.94], [3.26, 9.56, 15.94], [0.0, 6.22, 16.05], [2.33, 1.01, 16.05], [0.93, 8.07, 16.16], [1.4, 2.87, 16.16], [3.22, 6.87, 17.34], [3.78, 1.66, 17.34], [0.0, 3.45, 17.43], [2.33, 8.66, 17.43], [1.4, 10.4, 17.6], [0.93, 5.2, 17.6], [3.26, 4.13, 18.67], [3.74, 9.33, 18.67], [0.0, 0.67, 18.83], [2.33, 5.87, 18.83], [1.45, 7.66, 18.92], [0.88, 2.46, 18.92], [3.74, 6.46, 20.11], [3.26, 1.25, 20.11], [0.0, 8.31, 20.22], [2.33, 3.11, 20.22], [0.93, 10.17, 20.33], [1.4, 4.96, 20.33], [3.22, 8.96, 21.51], [3.78, 3.76, 21.51], [0.0, 5.55, 21.61], [2.33, 0.35, 21.61], [1.4, 2.09, 21.77], [0.93, 7.29, 21.77], [3.26, 6.22, 22.84], [3.74, 1.02, 22.84], [0.01, 2.77, 22.99], [2.32, 7.96, 22.96], [1.44, 9.75, 23.1], [0.88, 4.56, 23.12], [3.66, 8.58, 24.31], [3.3, 3.35, 24.31], [9.28, 0.01, 24.34], [2.4, 5.19, 24.35], [0.93, 1.82, 24.52], [1.38, 7.0, 24.46], [3.3, 0.67, 25.93], [3.78, 5.89, 25.82], [0.11, 7.71, 25.74], [2.34, 2.43, 25.75], [1.37, 4.21, 25.86], [1.08, 9.42, 25.77], [3.6, 8.47, 27.19], [3.57, 3.21, 27.11], [0.29, 4.88, 27.31], [2.23, 9.95, 27.26], [1.48, 1.7, 27.35], [1.16, 6.85, 27.19], [3.14, 6.06, 29.31], [1.41, 7.15, 29.08], [3.83, 10.11, 29.83], [8.79, 0.26, 7.54], [4.83, 2.08, 7.94], [5.78, 3.72, 7.7], [7.95, 2.7, 9.11], [8.48, 7.93, 8.89], [4.59, 9.72, 9.11], [6.8, 4.41, 9.15], [6.06, 6.19, 9.15], [5.81, 0.91, 9.28], [8.03, 10.38, 10.47], [8.39, 5.13, 10.13], [4.66, 6.89, 10.36], [7.05, 1.68, 10.57], [6.07, 3.42, 10.67], [5.63, 8.68, 10.48], [8.41, 2.32, 11.82], [7.94, 7.45, 11.73], [4.65, 4.18, 11.9], [6.99, 9.29, 11.87], [5.59, 5.99, 11.92], [6.09, 0.76, 12.02], [7.88, 4.78, 13.16], [8.44, 9.97, 13.18], [4.67, 1.36, 13.26], [7.0, 6.56, 13.26], [6.07, 8.3, 13.43], [5.6, 3.1, 13.43], [7.93, 2.04, 14.49], [8.41, 7.24, 14.49], [4.67, 8.98, 14.66], [7.0, 3.78, 14.66], [6.12, 5.57, 14.75], [5.55, 0.36, 14.75], [8.41, 4.36, 15.94], [7.93, 9.56, 15.94], [4.67, 6.22, 16.05], [7.0, 1.01, 16.05], [5.6, 8.07, 16.16], [6.07, 2.87, 16.16], [7.89, 6.87, 17.34], [8.45, 1.66, 17.34], [4.67, 3.45, 17.43], [7.0, 8.66, 17.43], [6.07, 10.4, 17.6], [5.6, 5.2, 17.6], [7.93, 4.13, 18.67], [8.41, 9.33, 18.67], [4.67, 0.67, 18.83], [7.0, 5.87, 18.83], [6.12, 7.66, 18.92], [5.55, 2.46, 18.92], [8.41, 6.46, 20.11], [7.93, 1.25, 20.11], [4.67, 8.31, 20.22], [7.0, 3.11, 20.22], [5.6, 10.17, 20.33], [6.07, 4.96, 20.33], [7.89, 8.96, 21.51], [8.45, 3.76, 21.51], [4.67, 5.55, 21.61], [7.0, 0.35, 21.61], [6.07, 2.09, 21.77], [5.6, 7.29, 21.77], [7.93, 6.22, 22.84], [8.41, 1.02, 22.84], [4.68, 2.76, 22.97], [6.99, 7.97, 22.97], [6.11, 9.76, 23.1], [5.55, 4.55, 23.11], [8.36, 8.58, 24.35], [7.97, 3.37, 24.35], [4.62, 0.02, 24.35], [7.02, 5.18, 24.33], [5.6, 1.84, 24.54], [6.08, 7.02, 24.49], [7.93, 0.74, 26.02], [8.36, 5.99, 26.12], [4.66, 7.66, 25.7], [6.94, 2.51, 25.82], [6.0, 4.24, 25.85], [5.7, 9.39, 25.74], [8.27, 8.51, 27.16], [8.21, 3.36, 27.13], [4.75, 4.85, 27.28], [6.77, 10.0, 27.24], [6.04, 1.71, 27.45], [5.64, 6.99, 27.27], [6.96, 6.91, 29.67], [7.47, 6.86, 27.81], [8.0, 0.42, 30.13], [1.32, 5.96, 42.83], [1.32, 3.34, 42.84], [3.68, 4.65, 42.86], [3.66, 2.05, 41.58], [2.13, 4.65, 40.54], [0.57, 7.25, 40.02], [2.93, 3.34, 38.27], [2.92, 5.95, 38.26], [0.59, 4.64, 38.26], [0.58, 7.25, 36.57], [3.66, 2.09, 36.0], [2.21, 4.66, 35.05], [9.25, 8.55, 33.72], [9.21, 5.94, 33.49], [2.23, 7.23, 33.67], [2.6, 4.9, 31.23], [0.81, 7.4, 31.39], [8.03, 5.16, 30.81], [1.32, 0.76, 42.83], [1.32, 8.54, 42.84], [3.68, 9.85, 42.86], [3.66, 7.25, 41.58], [2.13, 9.85, 40.54], [0.57, 2.04, 40.02], [2.93, 8.55, 38.27], [2.92, 0.74, 38.26], [0.59, 9.84, 38.26], [0.58, 2.04, 36.57], [3.75, 7.2, 35.97], [2.17, 9.84, 35.26], [9.2, 3.34, 33.67], [9.23, 0.74, 33.7], [2.2, 2.03, 33.57], [2.14, 10.13, 31.57], [0.83, 2.64, 31.22], [8.99, 1.77, 28.67], [5.99, 8.57, 42.83], [5.98, 5.94, 42.84], [8.35, 7.25, 42.86], [8.33, 4.65, 41.58], [6.8, 7.25, 40.54], [5.24, 9.85, 40.02], [7.6, 5.95, 38.27], [7.59, 8.55, 38.26], [5.26, 7.24, 38.26], [5.25, 9.85, 36.57], [8.38, 4.69, 35.94], [6.81, 7.17, 34.84], [4.51, 0.73, 33.83], [4.51, 8.52, 33.7], [6.85, 9.85, 33.61], [7.8, 8.76, 30.93], [5.14, 9.92, 31.48], [4.6, 7.73, 29.4], [5.99, 3.36, 42.83], [5.98, 0.74, 42.84], [8.35, 2.05, 42.86], [8.33, 9.85, 41.58], [6.8, 2.05, 40.54], [5.24, 4.65, 40.02], [7.6, 0.74, 38.27], [7.59, 3.35, 38.26], [5.26, 2.04, 38.26], [5.25, 4.65, 36.57], [8.31, 9.82, 35.98], [6.86, 2.07, 35.32], [4.54, 5.93, 33.16], [4.53, 3.35, 33.7], [6.85, 4.58, 33.51], [7.1, 1.77, 31.82], [5.38, 3.83, 31.12], [4.23, 1.87, 28.97]], "relaxed_positions_A": [[4.12, 0.26, 7.54], [0.16, 2.08, 7.94], [1.11, 3.72, 7.7], [3.28, 2.7, 9.11], [3.81, 7.93, 8.89], [9.25, 9.72, 9.11], [2.13, 4.41, 9.15], [1.39, 6.19, 9.15], [1.14, 0.91, 9.28], [3.37, 10.38, 10.47], [3.72, 5.13, 10.13], [9.33, 6.89, 10.36], [2.38, 1.68, 10.57], [1.4, 3.42, 10.67], [0.96, 8.68, 10.48], [3.75, 2.32, 11.82], [3.28, 7.45, 11.73], [9.32, 4.18, 11.9], [2.32, 9.29, 11.87], [0.92, 5.99, 11.92], [1.42, 0.76, 12.02], [3.21, 4.78, 13.16], [3.77, 9.97, 13.18], [0.0, 1.36, 13.26], [2.33, 6.56, 13.26], [1.4, 8.3, 13.43], [0.93, 3.1, 13.43], [3.26, 2.04, 14.49], [3.74, 7.24, 14.49], [0.0, 8.98, 14.66], [2.33, 3.78, 14.66], [1.45, 5.57, 14.75], [0.88, 0.36, 14.75], [3.74, 4.36, 15.94], [3.26, 9.56, 15.94], [0.0, 6.22, 16.05], [2.33, 1.01, 16.05], [0.93, 8.07, 16.16], [1.4, 2.87, 16.16], [3.22, 6.87, 17.34], [3.78, 1.66, 17.34], [0.0, 3.45, 17.43], [2.33, 8.66, 17.43], [1.4, 10.4, 17.6], [0.93, 5.2, 17.6], [3.26, 4.13, 18.67], [3.74, 9.33, 18.67], [0.0, 0.67, 18.83], [2.33, 5.87, 18.83], [1.45, 7.66, 18.92], [0.88, 2.46, 18.92], [3.74, 6.46, 20.11], [3.26, 1.25, 20.11], [0.0, 8.31, 20.22], [2.33, 3.11, 20.22], [0.93, 10.17, 20.33], [1.4, 4.96, 20.33], [3.22, 8.96, 21.51], [3.78, 3.76, 21.51], [0.0, 5.55, 21.61], [2.33, 0.35, 21.61], [1.4, 2.09, 21.77], [0.93, 7.29, 21.77], [3.26, 6.22, 22.84], [3.74, 1.02, 22.84], [0.0, 2.77, 23.01], [2.33, 7.97, 22.98], [1.44, 9.75, 23.08], [0.89, 4.55, 23.09], [3.69, 8.57, 24.3], [3.32, 3.36, 24.32], [9.28, 0.02, 24.38], [2.36, 5.21, 24.42], [0.94, 1.82, 24.48], [1.4, 7.04, 24.43], [3.24, 0.68, 25.86], [3.8, 5.9, 25.83], [0.05, 7.65, 25.71], [2.31, 2.48, 25.77], [1.35, 4.2, 25.86], [1.0, 9.38, 25.79], [3.59, 8.49, 27.16], [3.54, 3.19, 27.17], [0.12, 4.95, 27.37], [2.19, 9.98, 27.22], [1.38, 1.59, 27.25], [1.14, 6.83, 27.15], [3.12, 6.18, 29.35], [1.38, 7.24, 29.01], [3.8, 10.21, 29.74], [8.79, 0.26, 7.54], [4.83, 2.08, 7.94], [5.78, 3.72, 7.7], [7.95, 2.7, 9.11], [8.48, 7.93, 8.89], [4.59, 9.72, 9.11], [6.8, 4.41, 9.15], [6.06, 6.19, 9.15], [5.81, 0.91, 9.28], [8.03, 10.38, 10.47], [8.39, 5.13, 10.13], [4.66, 6.89, 10.36], [7.05, 1.68, 10.57], [6.07, 3.42, 10.67], [5.63, 8.68, 10.48], [8.41, 2.32, 11.82], [7.94, 7.45, 11.73], [4.65, 4.18, 11.9], [6.99, 9.29, 11.87], [5.59, 5.99, 11.92], [6.09, 0.76, 12.02], [7.88, 4.78, 13.16], [8.44, 9.97, 13.18], [4.67, 1.36, 13.26], [7.0, 6.56, 13.26], [6.07, 8.3, 13.43], [5.6, 3.1, 13.43], [7.93, 2.04, 14.49], [8.41, 7.24, 14.49], [4.67, 8.98, 14.66], [7.0, 3.78, 14.66], [6.12, 5.57, 14.75], [5.55, 0.36, 14.75], [8.41, 4.36, 15.94], [7.93, 9.56, 15.94], [4.67, 6.22, 16.05], [7.0, 1.01, 16.05], [5.6, 8.07, 16.16], [6.07, 2.87, 16.16], [7.89, 6.87, 17.34], [8.45, 1.66, 17.34], [4.67, 3.45, 17.43], [7.0, 8.66, 17.43], [6.07, 10.4, 17.6], [5.6, 5.2, 17.6], [7.93, 4.13, 18.67], [8.41, 9.33, 18.67], [4.67, 0.67, 18.83], [7.0, 5.87, 18.83], [6.12, 7.66, 18.92], [5.55, 2.46, 18.92], [8.41, 6.46, 20.11], [7.93, 1.25, 20.11], [4.67, 8.31, 20.22], [7.0, 3.11, 20.22], [5.6, 10.17, 20.33], [6.07, 4.96, 20.33], [7.89, 8.96, 21.51], [8.45, 3.76, 21.51], [4.67, 5.55, 21.61], [7.0, 0.35, 21.61], [6.07, 2.09, 21.77], [5.6, 7.29, 21.77], [7.93, 6.22, 22.84], [8.41, 1.02, 22.84], [4.68, 2.77, 23.0], [6.99, 7.97, 22.99], [6.1, 9.75, 23.08], [5.57, 4.55, 23.09], [8.36, 8.58, 24.3], [7.94, 3.32, 24.31], [4.59, 0.02, 24.38], [7.08, 5.19, 24.39], [5.61, 1.82, 24.5], [6.07, 7.02, 24.48], [7.91, 0.71, 25.98], [8.51, 5.89, 25.74], [4.69, 7.67, 25.73], [6.93, 2.48, 25.82], [5.97, 4.21, 25.85], [5.7, 9.39, 25.75], [8.17, 8.38, 27.11], [8.17, 3.3, 27.09], [4.74, 4.86, 27.29], [6.82, 9.97, 27.23], [5.98, 1.64, 27.38], [5.66, 6.98, 27.33], [6.72, 7.26, 29.94], [7.48, 6.72, 28.07], [7.83, 0.72, 29.96], [1.35, 6.06, 42.65], [1.35, 3.44, 42.65], [3.71, 4.75, 42.68], [3.69, 2.15, 41.4], [2.16, 4.74, 40.36], [0.6, 7.34, 39.84], [2.96, 3.44, 38.09], [2.95, 6.04, 38.08], [0.62, 4.74, 38.08], [0.61, 7.34, 36.39], [3.7, 2.17, 35.87], [2.22, 4.77, 35.0], [9.26, 8.65, 33.61], [9.25, 6.02, 33.42], [2.22, 7.35, 33.54], [2.55, 5.0, 31.17], [0.78, 7.5, 31.31], [7.94, 5.46, 30.74], [1.35, 0.86, 42.65], [1.35, 8.64, 42.65], [3.71, 9.95, 42.68], [3.69, 7.35, 41.4], [2.16, 9.95, 40.36], [0.6, 2.14, 39.84], [2.96, 8.64, 38.09], [2.95, 0.84, 38.08], [0.62, 9.94, 38.08], [0.61, 2.14, 36.39], [3.76, 7.3, 35.8], [2.18, 9.93, 35.15], [9.22, 3.44, 33.61], [9.25, 0.84, 33.53], [2.23, 2.1, 33.58], [2.24, 10.18, 31.55], [0.87, 2.6, 31.29], [9.12, 2.04, 28.74], [6.02, 8.66, 42.65], [6.01, 6.04, 42.65], [8.38, 7.35, 42.68], [8.36, 4.75, 41.4], [6.83, 7.35, 40.36], [5.27, 9.95, 39.84], [7.63, 6.04, 38.09], [7.62, 8.64, 38.08], [5.29, 7.34, 38.08], [5.28, 9.95, 36.39], [8.4, 4.81, 35.81], [6.84, 7.3, 34.76], [4.56, 0.83, 33.75], [4.51, 8.64, 33.57], [6.86, 9.96, 33.49], [7.83, 9.05, 30.81], [5.17, 10.11, 31.39], [4.55, 7.89, 29.32], [6.02, 3.46, 42.65], [6.01, 0.84, 42.65], [8.38, 2.15, 42.68], [8.36, 9.95, 41.4], [6.83, 2.14, 40.36], [5.27, 4.74, 39.84], [7.63, 0.84, 38.09], [7.62, 3.44, 38.08], [5.29, 2.13, 38.08], [5.28, 4.74, 36.39], [8.33, 9.93, 35.82], [6.9, 2.16, 35.2], [4.51, 5.99, 33.3], [4.55, 3.43, 33.65], [6.87, 4.69, 33.46], [7.1, 1.97, 31.74], [5.33, 4.04, 31.13], [4.37, 1.94, 29.01]], "largest_force_eV_per_A": 0.077}, "notes_on_the_results": {"warnings": ["ZnSb₂O₆'s bare levels, and so the dipole, are those of its partly filled plane, and may be far from a real surface's. So may the line-up, where the crystals hardly bond.", "The Fermi level has reached r²SCAN's own conduction band, whose carriers hold it back, so the barriers are less sure. The edges are read just behind the relaxed atoms.", "A negative barrier's size isn't reliable, since the edges were corrected after the charge had settled, and the k-mesh misses the band's extremum. It means that there is little or no barrier, and that the other is about the gap.", "The joined cell has rearranged, moving an atom of O in ZnSb₂O₆ by 2.9 Å and an atom of Nd in NdPt₂ by 3.2 Å, and another search could end elsewhere.", "The crystals have begun to react or mix, and the values include that. These atoms have lost at least half of their shortest bonds to their own crystal, and are bonded to the other: 2 O of ZnSb₂O₆ (from Sb to Nd), 1 Zn of ZnSb₂O₆ (from O to Pt), 1 O of ZnSb₂O₆ (from Zn to Pt), 1 O of ZnSb₂O₆ (from Zn to Nd) and 3 Nd of NdPt₂ (from Pt to O)."]}, "run_times": ["structure search with the learned potential PET-MAD and D3 (252 atoms): 1,104 s on 16 vCPUs (AMD EPYC).", "r²SCAN+rVV10 potentials and edges of a bulk crystal in our DFT code (18 atoms): 7 s on 16 vCPUs (AMD EPYC).", "HSE06 band edges of a bulk crystal in our DFT code (18 atoms): 8 s on 16 vCPUs (AMD EPYC).", "r²SCAN+rVV10 relaxation of a slab in our DFT code, 5 runs (72 to 252 atoms): 94 to 3,000 s each on 16 vCPUs (AMD EPYC, Intel Xeon).", "r²SCAN+rVV10 single point of a slab in our DFT code, 3 runs (252 atoms): 609 to 897 s each on 60 vCPUs (Intel Xeon).", "r²SCAN+rVV10 single point of a slab in our DFT code, 3 runs (72 to 180 atoms): 121 to 413 s each on 16 vCPUs (Intel Xeon).", "r²SCAN+rVV10 relaxation of a slab in our DFT code (72 atoms): 1,207 s on 16 vCPUs (Intel Xeon).", "r²SCAN+rVV10 single point of a slab in our DFT code (72 atoms): 858 s on 16 vCPUs (Intel Xeon).", "r²SCAN+rVV10 relaxation of a slab in our DFT code (72 atoms): 635 s on 16 vCPUs (Intel Xeon)."]}